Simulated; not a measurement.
{"series": "Ordered monolayers: R–NH₂ → RNH₂*; bare TiC(100); 4.29 molecules per nm²", "what_changes": "the tail", "about": "These values are gathered from the members' own records, and the series may have further members that aren't given here. A pair of members is compared in the methods that have both. The methods disagree on it if two put it in opposite orders, each by more than any stated margin, and it's otherwise too close to tell if one is within that margin. Signs are counted likewise. A percentage is null where the mean size is within the margin. Agreement between methods doesn't show that they're right.", "quantities": [{"quantity": "the energy of the equation, per molecule, in eV", "methods_and_checks": ["Plane-wave PAW DFT in VASP 6.6.1, at 0 K with no vibrations. rev-vdW-DF2 relaxed the structures, and r²SCAN+rVV10, optB88-vdW and BEEF-vdW are single points on those. This slab is thin: with four more planes, two layers' changes of work function moved by 0.10 and 0.06 eV (5 and 19%), and the energy moved by at most 0.05 eV (4%). These calculations missed our marks against measured monolayers, as their changes of work function are off by 69 to 87%, mostly too negative, and their energies are unchecked. A second, harder search of 55 random layers found a packing over 0.1 eV lower for 3 of them, by up to 0.3 eV (16%). It moved their changes of work function, which depend strongly on the packing, by about 0.14 eV (12%) on average, and by up to 1.6 eV."], "members": [{"member": "R = butyl", "rev-vdW-DF2": -1.09, "r²SCAN+rVV10": -1.17, "optB88-vdW": -1.26, "BEEF-vdW": -0.72}, {"member": "R = octyl", "rev-vdW-DF2": -1.42, "r²SCAN+rVV10": -1.49, "optB88-vdW": -1.73, "BEEF-vdW": -0.98}, {"member": "R = dodecyl", "rev-vdW-DF2": -1.73, "r²SCAN+rVV10": -1.81, "optB88-vdW": -2.17, "BEEF-vdW": -1.28}], "agreement": {"margin": 0.1, "all methods": {"on_each_member's_sign": {"agree": 3, "disagree": 0}, "on_each_pair's_order": {"agree": 3, "disagree": 0}}, "r²SCAN+rVV10 against rev-vdW-DF2": {"on_each_member's_sign": {"agree": 3, "disagree": 0}, "on_each_pair's_order": {"agree": 3, "disagree": 0}, "mean_difference": -0.0767, "mean_absolute_difference_as_percent_of_the_mean_size": 5.4, "mean_absolute_difference_in_changes_between_members_as_percent_of_their_mean_size": 1.6}, "optB88-vdW against rev-vdW-DF2": {"on_each_member's_sign": {"agree": 3, "disagree": 0}, "on_each_pair's_order": {"agree": 3, "disagree": 0}, "mean_difference": -0.307, "mean_absolute_difference_as_percent_of_the_mean_size": 21.7, "mean_absolute_difference_in_changes_between_members_as_percent_of_their_mean_size": 42.2}, "BEEF-vdW against rev-vdW-DF2": {"on_each_member's_sign": {"agree": 3, "disagree": 0}, "on_each_pair's_order": {"agree": 3, "disagree": 0}, "mean_difference": 0.42, "mean_absolute_difference_as_percent_of_the_mean_size": 29.7, "mean_absolute_difference_in_changes_between_members_as_percent_of_their_mean_size": 12.5}}}, {"quantity": "the change of work function, in eV", "methods_and_checks": ["Plane-wave PAW DFT in VASP 6.6.1, at 0 K with no vibrations. rev-vdW-DF2 relaxed the structures, and r²SCAN+rVV10, optB88-vdW and BEEF-vdW are single points on those. This slab is thin: with four more planes, two layers' changes of work function moved by 0.10 and 0.06 eV (5 and 19%), and the energy moved by at most 0.05 eV (4%). These calculations missed our marks against measured monolayers, as their changes of work function are off by 69 to 87%, mostly too negative, and their energies are unchecked. A second, harder search of 55 random layers found a packing over 0.1 eV lower for 3 of them, by up to 0.3 eV (16%). It moved their changes of work function, which depend strongly on the packing, by about 0.14 eV (12%) on average, and by up to 1.6 eV."], "members": [{"member": "R = butyl", "rev-vdW-DF2": -2.24, "r²SCAN+rVV10": -2.27, "optB88-vdW": -2.21, "BEEF-vdW": -2.2}, {"member": "R = octyl", "rev-vdW-DF2": -2.17, "r²SCAN+rVV10": -2.21, "optB88-vdW": -2.14, "BEEF-vdW": -2.12}, {"member": "R = dodecyl", "rev-vdW-DF2": -2.3, "r²SCAN+rVV10": -2.34, "optB88-vdW": -2.29, "BEEF-vdW": -2.24}], "agreement": {"margin": 0.3, "all methods": {"on_each_member's_sign": {"agree": 3, "disagree": 0}, "on_each_pair's_order": {"agree": 0, "disagree": 0, "too_close_to_tell": 3}}, "r²SCAN+rVV10 against rev-vdW-DF2": {"on_each_member's_sign": {"agree": 3, "disagree": 0}, "on_each_pair's_order": {"agree": 0, "disagree": 0, "too_close_to_tell": 3}, "mean_difference": -0.0367, "mean_absolute_difference_as_percent_of_the_mean_size": 1.6, "mean_absolute_difference_in_changes_between_members_as_percent_of_their_mean_size": null}, "optB88-vdW against rev-vdW-DF2": {"on_each_member's_sign": {"agree": 3, "disagree": 0}, "on_each_pair's_order": {"agree": 0, "disagree": 0, "too_close_to_tell": 3}, "mean_difference": 0.0233, "mean_absolute_difference_as_percent_of_the_mean_size": 1.0, "mean_absolute_difference_in_changes_between_members_as_percent_of_their_mean_size": null}, "BEEF-vdW against rev-vdW-DF2": {"on_each_member's_sign": {"agree": 3, "disagree": 0}, "on_each_pair's_order": {"agree": 0, "disagree": 0, "too_close_to_tell": 3}, "mean_difference": 0.05, "mean_absolute_difference_as_percent_of_the_mean_size": 2.2, "mean_absolute_difference_in_changes_between_members_as_percent_of_their_mean_size": null}}}]}